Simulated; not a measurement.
{"formula": "BaBiO(AsO4)", "space_group": "P-1", "property": "infrared spectrum", "method": {"name": "r²SCAN, from the harmonic vibrations at Γ and the Born charges", "program": "dft", "known_error": "In our tests of r²SCAN on 200 measured infrared and Raman lines of 41 crystals, half of the frequencies were within 1.6% and nine in ten within 7%, soft ones worst, but no intensity was compared with a measurement."}, "notes": ["By symmetry, the optical modes are 24Ag, seen in Raman spectra alone; and 21Au, seen in infrared spectra alone.", "Only a few kinds of bond are examined in naming a mode's motion, so it may also stretch others.", "The lines are at their harmonic, transverse frequencies. Stability away from Γ wasn't calculated. Intensities are areas, averaged over directions and for a mole of the formula as it's written. A relative one has the largest as 100, and is null where symmetry forbids the line. Only the main shares of the kinetic energy are given.", "The values leave out spin–orbit coupling.", "The remaining notes are on the crystal's structure and ground state.", "With spin–orbit coupling a gap in r²SCAN is usually too narrow, so it needn't be nearer the real one than the gap without."], "structure": {"cell": {"a": 6.257, "b": 7.193, "c": 7.257, "alpha": 106.93, "beta": 103.16, "gamma": 108.85}, "sites": [["Ba", "2i", 0.1871, 0.3371, 0.1311], ["Bi", "2i", 0.3872, 0.9521, 0.7444], ["As", "2i", 0.1777, 0.3537, 0.6523], ["O", "2i", 0.0229, 0.6374, 0.2312], ["O", "2i", 0.0423, 0.178, 0.4032], ["O", "2i", 0.2746, 0.9672, 0.9954], ["O", "2i", 0.3414, 0.5939, 0.6507], ["O", "2i", 0.3867, 0.294, 0.7913]], "relaxed_in": "r²SCAN", "starting_structure": "a guess, made by putting other elements into another crystal's structure, and relaxing or resizing it with learned potentials"}, "values": {"infrared_active_lines": 21, "strongest_line_cm-1": 719, "its_intensity_km_per_mol": 1181, "total_intensity_km_per_mol": 5416, "highest_polar_longitudinal_frequency_cm-1": 871, "lines": [{"frequency_cm-1": 58, "symmetry": "Ag", "relative_intensity": null, "raman_active": true, "kinetic_energy": "Ba 66%"}, {"frequency_cm-1": 71, "symmetry": "Au", "relative_intensity": 2, "raman_active": false, "kinetic_energy": "Bi 46%, Ba 41%"}, {"frequency_cm-1": 72, "symmetry": "Ag", "relative_intensity": null, "raman_active": true, "kinetic_energy": "Bi 55%, As 18%, Ba 16%"}, {"frequency_cm-1": 83, "symmetry": "Ag", "relative_intensity": null, "raman_active": true, "kinetic_energy": "Bi 65%, O 17%"}, {"frequency_cm-1": 89, "symmetry": "Au", "relative_intensity": 2, "raman_active": false, "kinetic_energy": "Ba 37%, O 27%, Bi 26%"}, {"frequency_cm-1": 92, "symmetry": "Ag", "relative_intensity": null, "raman_active": true, "kinetic_energy": "Bi 30%, Ba 25%, As 24%"}, {"frequency_cm-1": 101, "symmetry": "Ag", "relative_intensity": null, "raman_active": true, "kinetic_energy": "Ba 67%"}, {"frequency_cm-1": 107, "symmetry": "Au", "relative_intensity": 0, "raman_active": false, "kinetic_energy": "Bi 37%, Ba 26%, O 22%"}, {"frequency_cm-1": 110, "symmetry": "Ag", "relative_intensity": null, "raman_active": true, "kinetic_energy": "Ba 49%, O 33%"}, {"frequency_cm-1": 118, "symmetry": "Au", "relative_intensity": 8, "raman_active": false, "kinetic_energy": "Ba 48%, O 26%, Bi 21%"}, {"frequency_cm-1": 122, "symmetry": "Au", "relative_intensity": 20, "raman_active": false, "kinetic_energy": "O 38%, As 31%, Bi 16%", "motion": "shifts AsO₄ groups"}, {"frequency_cm-1": 126, "symmetry": "Ag", "relative_intensity": null, "raman_active": true, "kinetic_energy": "O 38%, As 37%", "motion": "shifts AsO₄ groups"}, {"frequency_cm-1": 144, "symmetry": "Au", "relative_intensity": 28, "raman_active": false, "kinetic_energy": "O 37%, Ba 29%, As 29%", "motion": "shifts AsO₄ groups"}, {"frequency_cm-1": 145, "symmetry": "Ag", "relative_intensity": null, "raman_active": true, "kinetic_energy": "O 39%, Bi 23%, As 21%"}, {"frequency_cm-1": 162, "symmetry": "Au", "relative_intensity": 3, "raman_active": false, "kinetic_energy": "O 83%", "motion": "turns AsO₄ groups"}, {"frequency_cm-1": 165, "symmetry": "Ag", "relative_intensity": null, "raman_active": true, "kinetic_energy": "Bi 58%, O 24%"}, {"frequency_cm-1": 172, "symmetry": "Ag", "relative_intensity": null, "raman_active": true, "kinetic_energy": "O 74%"}, {"frequency_cm-1": 193, "symmetry": "Ag", "relative_intensity": null, "raman_active": true, "kinetic_energy": "O 74%", "motion": "turns AsO₄ groups"}, {"frequency_cm-1": 194, "symmetry": "Au", "relative_intensity": 14, "raman_active": false, "kinetic_energy": "O 75%", "motion": "turns AsO₄ groups"}, {"frequency_cm-1": 206, "symmetry": "Au", "relative_intensity": 1, "raman_active": false, "kinetic_energy": "O 94%", "motion": "turns AsO₄ groups"}, {"frequency_cm-1": 219, "symmetry": "Ag", "relative_intensity": null, "raman_active": true, "kinetic_energy": "O 89%", "motion": "turns AsO₄ groups"}, {"frequency_cm-1": 238, "symmetry": "Ag", "relative_intensity": null, "raman_active": true, "kinetic_energy": "O 98%"}, {"frequency_cm-1": 264, "symmetry": "Au", "relative_intensity": 21, "raman_active": false, "kinetic_energy": "O 95%"}, {"frequency_cm-1": 308, "symmetry": "Au", "relative_intensity": 35, "raman_active": false, "kinetic_energy": "O 91%", "motion": "bends AsO₄ groups"}, {"frequency_cm-1": 312, "symmetry": "Ag", "relative_intensity": null, "raman_active": true, "kinetic_energy": "O 96%", "motion": "bends AsO₄ groups"}, {"frequency_cm-1": 337, "symmetry": "Ag", "relative_intensity": null, "raman_active": true, "kinetic_energy": "O 97%", "motion": "bends AsO₄ groups"}, {"frequency_cm-1": 343, "symmetry": "Au", "relative_intensity": 16, "raman_active": false, "kinetic_energy": "O 81%, As 18%", "motion": "bends AsO₄ groups"}, {"frequency_cm-1": 373, "symmetry": "Au", "relative_intensity": 34, "raman_active": false, "kinetic_energy": "O 94%", "motion": "stretches Bi–O"}, {"frequency_cm-1": 379, "symmetry": "Au", "relative_intensity": 16, "raman_active": false, "kinetic_energy": "O 77%, As 22%", "motion": "bends AsO₄ groups"}, {"frequency_cm-1": 394, "symmetry": "Au", "relative_intensity": 8, "raman_active": false, "kinetic_energy": "O 90%", "motion": "bends AsO₄ groups"}, {"frequency_cm-1": 397, "symmetry": "Ag", "relative_intensity": null, "raman_active": true, "kinetic_energy": "O 81%, As 19%", "motion": "bends AsO₄ groups"}, {"frequency_cm-1": 405, "symmetry": "Ag", "relative_intensity": null, "raman_active": true, "kinetic_energy": "O 81%, As 18%", "motion": "bends AsO₄ groups"}, {"frequency_cm-1": 414, "symmetry": "Ag", "relative_intensity": null, "raman_active": true, "kinetic_energy": "O 88%", "motion": "bends AsO₄ groups"}, {"frequency_cm-1": 417, "symmetry": "Au", "relative_intensity": 12, "raman_active": false, "kinetic_energy": "O 80%, As 20%", "motion": "bends AsO₄ groups"}, {"frequency_cm-1": 452, "symmetry": "Ag", "relative_intensity": null, "raman_active": true, "kinetic_energy": "O 89%", "motion": "bends AsO₄ groups"}, {"frequency_cm-1": 527, "symmetry": "Au", "relative_intensity": 43, "raman_active": false, "kinetic_energy": "O 93%", "motion": "stretches Bi–O"}, {"frequency_cm-1": 543, "symmetry": "Ag", "relative_intensity": null, "raman_active": true, "kinetic_energy": "O 97%", "motion": "stretches Bi–O"}, {"frequency_cm-1": 719, "symmetry": "Au", "relative_intensity": 100, "raman_active": false, "kinetic_energy": "O 80%, As 20%", "motion": "stretches As–O antisymmetrically"}, {"frequency_cm-1": 719, "symmetry": "Ag", "relative_intensity": null, "raman_active": true, "kinetic_energy": "O 79%, As 21%", "motion": "stretches As–O antisymmetrically"}, {"frequency_cm-1": 784, "symmetry": "Ag", "relative_intensity": null, "raman_active": true, "kinetic_energy": "O 81%, As 19%", "motion": "stretches As–O antisymmetrically"}, {"frequency_cm-1": 799, "symmetry": "Au", "relative_intensity": 35, "raman_active": false, "kinetic_energy": "O 87%", "motion": "stretches As–O"}, {"frequency_cm-1": 806, "symmetry": "Ag", "relative_intensity": null, "raman_active": true, "kinetic_energy": "O 94%", "motion": "stretches As–O"}, {"frequency_cm-1": 808, "symmetry": "Au", "relative_intensity": 28, "raman_active": false, "kinetic_energy": "O 88%", "motion": "stretches As–O"}, {"frequency_cm-1": 839, "symmetry": "Au", "relative_intensity": 32, "raman_active": false, "kinetic_energy": "O 84%, As 16%", "motion": "stretches As–O"}, {"frequency_cm-1": 848, "symmetry": "Ag", "relative_intensity": null, "raman_active": true, "kinetic_energy": "O 83%, As 16%", "motion": "stretches As–O antisymmetrically"}]}, "ground_state": {"method": "r²SCAN", "program": "dft", "energy_above_hull_meV_per_atom": 2, "magnetic_order": "none"}, "notes_on_the_results": {"notes": ["The Born charges, as means over directions and each element's atoms, are 2.71 for Ba, 3.83 for Bi, 3.62 for As and −2.03 for O. A line's dipole needn't follow from the mean Born charges, since their principal values run from 2.33 to 4.82 for Bi, from 2.92 to 4.18 for As and from −3.66 to −1.17 for O.", "The remaining notes are on the crystal's structure and ground state.", "Without spin–orbit coupling, a wide gap in r²SCAN of an oxide of Bi is typically within about 10% of the measured edge of absorption."]}, "run_times": {"this_property": ["r²SCAN DFPT Γ-point phonons, permittivity and Born charges with their ground state (16 atoms, 36 k-points, further k-points of its own for the field's response): 98 s on 16 vCPUs (Intel Xeon)."]}}